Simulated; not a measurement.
{"property": "wetting of a surface by a metal: the energies of its first pseudomorphic layers", "metal": "Rh", "substrate": "Pt(111)", "series": ["Whole layers on Pt(111), by the metal", "Whole layers of Rh, by the substrate"], "slab": "The slab was cut from the bulk crystal, and its lowest 2 atoms are held. Its cell has 8 atoms.", "method": "Plane-wave PAW DFT, with a dipole correction, a 17×17 k-mesh and 0.15 eV of Gaussian smearing, from which the energies are extrapolated to none. r²SCAN+rVV10 (cutoff 570 eV) chose the structures. PBEsol (420 eV), rev-vdW-DF2 (420 eV) and RPBE (420 eV) relaxed those again wherever they give a value, with no wider search. Each of these has its own lattice constant. In the DFT code each final energy had a search for lower electronic states with collinear spins, which doesn't try every magnetic order. There is no spin–orbit, zero-point or thermal term, and no vibrations were calculated. The free atom is in each method's lowest state, which needn't be the real atom's.", "search": "Each layer has one atom in the face's smallest cell. It was relaxed from each deep hollow of the best stack so far. Each method then relaxed the best again from a shifted start with no symmetry, while the other places may be saddles. The buried layer began as the first, with its atom and the substrate's top one swapped. The face's smallest cell allows nothing with a longer period, such as a slightly denser or looser layer, a dislocation, a ripple, or an alloy or antiferromagnetic order within a layer, any of which could lie lower. The clean face is unreconstructed too, which favours wetting where the real one reconstructs.", "definitions": "A layer's energy is the best stack's with it less the best without it, for each atom, over the unstrained bulk metal. If the first is negative, a whole layer is lower than large islands on this bare surface, so the metal wets it in equilibrium. If it's positive, this pseudomorphic layer alone doesn't wet.", "known_errors": "This method missed our own mark against measurements. In r²SCAN+rVV10 the first layer's sign gave the observed growth in 29 of 35 pairs, and wrongly said 'wets' in 1 and 'does not wet' in 5, while guessing that metals alone are wetted gets 29. Most of the latter misses are cobalt's. Real growth needn't be in equilibrium, and no nitride or carbide was among those pairs. On twelve of their own faces, metals' layers, which should be zero, were within 0.04 eV of it (about 1% of their cohesive energies). The smallest cell can hold a layer that isn't stable. Growing a stack layer by layer can miss a lower one. ", "doubts": ["Some of these results are doubtful; see the notes after them."], "layers'_energies_over_the_bulk_metal_eV": {"layer 1": {"r²SCAN+rVV10": 0.29, "PBEsol": 0.38, "rev-vdW-DF2": 0.36, "RPBE": 0.33}, "layer 2": {"r²SCAN+rVV10": 0.0, "PBEsol": -0.06, "rev-vdW-DF2": -0.05, "RPBE": -0.04}, "layer 3": {"r²SCAN+rVV10": 0.05, "PBEsol": 0.03, "rev-vdW-DF2": 0.03, "RPBE": 0.02}}, "agreement_on_the_sign": {"layer 1": "all 4 methods agree", "layer 2": "too close to tell, as a value is within 0.04 eV of zero", "layer 3": "too close to tell, as a value is within 0.04 eV of zero"}, "first_layer's_change_of_the_surface_energy_J_per_m2": {"r²SCAN+rVV10": 0.69, "PBEsol": 0.92, "rev-vdW-DF2": 0.86, "RPBE": 0.77}, "first_layer's_binding_against_free_atoms_eV": {"r²SCAN+rVV10": 5.5, "PBEsol": 6.29, "rev-vdW-DF2": 5.75, "RPBE": 4.66}, "first_layer_buried_under_the_substrate's_top_layer_over_lying_on_it_eV": {"r²SCAN+rVV10": -0.4, "PBEsol": -0.41, "rev-vdW-DF2": -0.39, "RPBE": -0.37}, "free_atom's_unpaired_electrons": {"r²SCAN+rVV10": 3.0, "PBEsol": 3.0, "rev-vdW-DF2": 3.0, "RPBE": 3.0}, "bulk_metal_cohesive_energy_eV": {"r²SCAN+rVV10": 5.79, "PBEsol": 6.68, "rev-vdW-DF2": 6.11, "RPBE": 4.99}, "in_r²SCAN+rVV10": {"surface_cell_ang": [[2.776, 0.0], [1.388, 2.404]], "bulk_metal": "fcc, with a = 3.788 Å", "principal_strains_of_the_layers_percent": {"against its own fcc (111)": [3.6, 3.6]}, "clean_slab": {"work_function_eV": 5.82}, "with 1 layer": {"neighbours_beneath_from_the_first_layer_up": ["3 Pt at 2.70 Å, and straight above Pt at a depth of 6.74 Å"], "top_layer's_other_places_over_this_one_eV": {"3 Pt at 2.71 Å, and straight above Pt at a depth of 4.49 Å": 0.08}, "bader_charges_from_the_first_layer_up_e": [0.06], "Hirshfeld_moments_from_the_first_layer_up_muB": [1.25], "top_layer's_d_band_centre_within_-10_to_8_eV_of_the_Fermi_level_eV": -1.76, "work_function_eV": 5.17, "atoms_ang": ["Pt 1.388 0.801 2.000", "Pt 2.776 1.603 4.266", "Pt 0.000 0.000 6.521", "Pt 1.388 0.801 8.780", "Pt 2.776 1.602 11.048", "Pt 0.000 0.000 13.320", "Pt 1.388 0.801 15.601", "Pt 2.776 1.602 17.888", "Rh 4.164 2.404 20.056"]}, "with 2 layers": {"neighbours_beneath_from_the_first_layer_up": ["3 Pt at 2.73 Å, and straight above Pt at a depth of 6.77 Å", "1 Rh at 2.62 Å and 2 Rh at 2.63 Å, and straight above Pt at a depth of 6.58 Å"], "top_layer's_other_places_over_this_one_eV": {"3 Rh at 2.64 Å, and straight above Pt at a depth of 4.31 Å": 0.01}, "bader_charges_from_the_first_layer_up_e": [0.15, -0.04], "Hirshfeld_moments_from_the_first_layer_up_muB": [0.8, 0.9], "top_layer's_d_band_centre_within_-10_to_8_eV_of_the_Fermi_level_eV": -1.77, "work_function_eV": 5.02, "atoms_ang": ["Pt 1.388 0.801 2.000", "Pt 2.776 1.603 4.266", "Pt 0.000 0.000 6.521", "Pt 1.388 0.801 8.781", "Pt 2.776 1.603 11.048", "Pt 0.000 0.000 13.319", "Pt 1.388 0.802 15.596", "Pt 2.776 1.603 17.886", "Rh 4.164 2.404 20.093", "Rh 5.551 3.205 22.172"]}, "with 3 layers": {"neighbours_beneath_from_the_first_layer_up": ["3 Pt at 2.73 Å, and straight above Pt at a depth of 6.78 Å", "3 Rh at 2.64 Å, and straight above Pt at a depth of 6.60 Å", "3 Rh at 2.64 Å, and straight above Pt at a depth of 6.40 Å"], "top_layer's_other_places_over_this_one_eV": {"3 Rh at 2.64 Å, and straight above Rh at a depth of 4.21 Å": 0.03}, "bader_charges_from_the_first_layer_up_e": [0.09, 0.08, -0.06], "Hirshfeld_moments_from_the_first_layer_up_muB": [-0.13, 0.12, 0.28], "top_layer's_d_band_centre_within_-10_to_8_eV_of_the_Fermi_level_eV": -1.74, "work_function_eV": 5.07, "atoms_ang": ["Pt 1.388 0.801 2.000", "Pt 2.776 1.603 4.266", "Pt 0.000 0.000 6.521", "Pt 1.388 0.801 8.780", "Pt 2.776 1.602 11.047", "Pt 0.000 0.000 13.317", "Pt 1.388 0.801 15.594", "Pt 2.775 1.602 17.883", "Rh 4.163 2.404 20.099", "Rh 5.551 3.205 22.192", "Rh 6.939 4.006 24.287"]}, "with the buried layer": {"top_atoms_ang": ["Pt 0.000 0.000 13.331", "Pt 1.388 0.801 15.626", "Rh 2.776 1.602 17.806", "Pt 4.164 2.404 20.019"]}}, "notes_on_the_results": {"doubts": ["The clean slab is magnetic in r²SCAN+rVV10, which may be an artefact, and the energies there include whatever of that magnetism the metal quenches."]}, "run_times": ["r²SCAN+rVV10 relaxation of a bulk metal in the DFT code, 2 runs (1 atoms): 10 to 12 s each on 8 vCPUs (AMD EPYC).", "r²SCAN+rVV10 relaxation of a clean slab (8 atoms): 158 s on 16 vCPUs (AMD EPYC).", "r²SCAN+rVV10 relaxation of whole layers, with the search for lower states, in the DFT code, 8 runs (9 to 11 atoms): 522 to 1,088 s each on 8 vCPUs (AMD EPYC).", "r²SCAN+rVV10 relaxation of whole layers from a shifted start, with no symmetry, in the DFT code, 4 runs (9 to 11 atoms): 209 to 299 s each on 8 vCPUs (AMD EPYC).", "PBEsol relaxation of a bulk metal in the DFT code, 2 runs (1 atoms): 7 to 8 s each on 8 vCPUs (AMD EPYC).", "PBEsol relaxation of a clean slab (8 atoms): 5 s on 16 vCPUs (AMD EPYC).", "PBEsol relaxation of whole layers, with the search for lower states, in the DFT code, 4 runs (9 to 11 atoms): 137 to 158 s each on 8 vCPUs (AMD EPYC).", "PBEsol relaxation of whole layers from a shifted start, with no symmetry, in the DFT code, 4 runs (9 to 11 atoms): 41 to 131 s each on 8 vCPUs (AMD EPYC).", "rev-vdW-DF2 relaxation of a bulk metal in the DFT code, 2 runs (1 atoms): 8 to 9 s each on 8 vCPUs (AMD EPYC).", "rev-vdW-DF2 relaxation of a clean slab (8 atoms): 6 s on 16 vCPUs (AMD EPYC).", "rev-vdW-DF2 relaxation of whole layers, with the search for lower states, in the DFT code, 4 runs (9 to 11 atoms): 117 to 157 s each on 8 vCPUs (AMD EPYC).", "rev-vdW-DF2 relaxation of whole layers from a shifted start, with no symmetry, in the DFT code, 4 runs (9 to 11 atoms): 44 to 80 s each on 8 vCPUs (AMD EPYC).", "RPBE relaxation of a bulk metal in the DFT code, 2 runs (1 atoms): 8 s each on 8 vCPUs (AMD EPYC).", "RPBE relaxation of a clean slab (8 atoms): 6 s on 16 vCPUs (AMD EPYC).", "RPBE relaxation of whole layers, with the search for lower states, in the DFT code, 4 runs (9 to 11 atoms): 152 to 197 s each on 8 vCPUs (AMD EPYC).", "RPBE relaxation of whole layers from a shifted start, with no symmetry, in the DFT code, 4 runs (9 to 11 atoms): 49 to 113 s each on 8 vCPUs (AMD EPYC).", "r²SCAN+rVV10 single point of a clean slab, with the search for lower states, in the DFT code (8 atoms): 169 s on 16 vCPUs (AMD EPYC).", "r²SCAN+rVV10 states of a free atom in the DFT code (1 atoms): 56 s on 8 vCPUs (AMD EPYC).", "PBEsol single point of a clean slab, with the search for lower states, in the DFT code (8 atoms): 36 s on 16 vCPUs (AMD EPYC).", "PBEsol states of a free atom in the DFT code (1 atoms): 15 s on 8 vCPUs (AMD EPYC).", "rev-vdW-DF2 single point of a clean slab, with the search for lower states, in the DFT code (8 atoms): 40 s on 16 vCPUs (AMD EPYC).", "rev-vdW-DF2 states of a free atom in the DFT code (1 atoms): 26 s on 8 vCPUs (AMD EPYC).", "RPBE single point of a clean slab, with the search for lower states, in the DFT code (8 atoms): 42 s on 16 vCPUs (AMD EPYC).", "RPBE states of a free atom in the DFT code (1 atoms): 13 s on 8 vCPUs (AMD EPYC)."]}